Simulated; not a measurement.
{"subject": "Segregation of In to the Σ13 (431)[-111] symmetric tilt boundary of Mo (bcc)", "series": ["Guests at the Σ13 (431)[-111] symmetric tilt boundary of Mo (bcc), in which the guest changes", "In at the grain boundaries of Mo (bcc), in which the boundary changes", "In at the Σ13 (431)[-111] symmetric tilt boundary of bcc metals, in which the host changes"], "method": "Plane-wave PAW r²SCAN, at a cutoff of 450 eV, with no spin–orbit coupling, zero-point energy or entropy. The periodic cell has 160 sites and one guest for every 1.01 nm² of the boundary, 10.3 Å from its images. Its size is fixed, and its second boundary, whose atoms are held, is 12.6 Å away. The learned potential PET-MAD proposed forms at the boundary from 21 starts. r²SCAN relaxed 6 of those forms, mostly the likeliest to be lowest. The perfect crystal, in a cell of 128 sites, was searched likewise. The starts had the guest both on sites and in holes, and an atom that it replaces goes to the perfect crystal. A guest beside a vacancy wasn't tried, and a large one may lie lower there. Relaxations ran to 0.015 eV/Å, looser than the program's default, on 4 k-points with a Gaussian smearing of 0.25 eV. Each energy is a single point on 24 k-points, at a smearing of 0.15 eV, with a search for lower electronic states, extrapolated to no smearing. In those the program solves a few k-points and interpolates to the rest, which isn't its default, and the search's trials take a coarser mesh. The other cells' meshes are about as dense. The other methods are such single points on r²SCAN's lowest structures, scaled to their own volume of Mo: PBEsol (300 eV, lengths × 0.9932) and RPBE (300 eV, lengths × 1.008). Neighbours are an element's atoms up to 1.25 times as far as its nearest. A segregation energy is a form's energy less that of the guest's lowest form in the perfect crystal, so a negative one means that the boundary binds it. Whether the guest would dissolve or precipitate isn't tested.", "known_errors": "In our tests on 14 cases in metals, twice the area moved the lowest segregation energy by 0.04 eV on average (6% of the mean size, and at most 0.20 eV), and the change in the work of separation by 0.05 eV on average (5% of the mean size, and at most 0.39 eV). Harder searches on other potentials found a form over 0.05 eV lower, in the bulk or at the boundary, in none of 40 random cases, and on the faces in 1 of 40.", "lab_check": "This sort missed its lab check, of segregation energies in metals. Differences between guests' enthalpies in one metal were off by 0.43 eV, or 139% of their measured size. The median of three of our higher-energy boundaries stood for a polycrystal. Ours is the lowest site's energy at 0 K, while a measurement is made hot, and averages over many sites.", "clean_boundary": {"method": "r²SCAN", "crystal": "bcc", "sigma": 13, "disorientation_deg": 27.8, "energy_J_m2": 1.931, "excess_volume_A": 0.25, "work_of_separation_J_m2": 4.53, "roomiest_hole_radius_A": 2.06, "roomiest_hole_radius_in_the_bulk_A": 1.76, "repeat_in_coincidence_cells": 1, "found_by": "A search of 2,399 trials on interatomic potentials, ranked by the learned PET-MAD, varied the grains' slide, the boundary's number of atoms and its repeat, at the crystal's composition. r²SCAN relaxed the lowest candidates, and this is the lowest of those that ended soundly, or the simplest that ties with it."}, "in_the_perfect_crystal": [{"form": "in place of Mo", "r²SCAN": {"site_without_the_guest": {"neighbours": "14 Mo at a mean 2.91 Å", "Voronoi_volume_A3": 15.6}, "guest_to_neighbours_A": {"Mo": [2.8, 2.8, 2.81, 2.81, 2.81, 2.81, 2.81, 2.81, 3.13, 3.13, 3.13, 3.13, 3.13, 3.13]}, "guest_Voronoi_volume_A3": 16.5, "largest_move_of_the_host_A": 0.08, "guest_Bader_charge_e": -0.07}}], "at_the_boundary": [{"form": "in place of Mo, 0.9 Å from the plane (the roomiest site)", "such_places_per_nm2": 7.9, "r²SCAN": {"site_without_the_guest": {"neighbours": "12 Mo at a mean 2.95 Å", "Voronoi_volume_A3": 17.7}, "guest_to_neighbours_A": {"Mo": [2.79, 2.83, 2.88, 2.9, 2.9, 2.95, 2.98, 3.1, 3.11, 3.15, 3.3, 3.36, 3.38, 3.46, 3.47]}, "guest_Voronoi_volume_A3": 18.9, "largest_move_of_the_host_A": 0.16, "guest_Bader_charge_e": 0.04, "segregation_energy_eV": -0.79}}, {"form": "in place of Mo, 2.3 Å from the plane", "such_places_per_nm2": 7.9, "r²SCAN": {"site_without_the_guest": {"neighbours": "11 Mo at a mean 2.84 Å", "Voronoi_volume_A3": 16.2}, "guest_to_neighbours_A": {"Mo": [2.68, 2.76, 2.77, 2.79, 2.84, 2.89, 2.89, 2.92, 3.0, 3.19, 3.2, 3.21, 3.3]}, "guest_Voronoi_volume_A3": 17.5, "largest_move_of_the_host_A": 0.16, "guest_Bader_charge_e": -0.1, "segregation_energy_eV": -0.18}}, {"form": "in place of Mo, 1.7 Å from the plane", "such_places_per_nm2": 7.9, "r²SCAN": {"site_without_the_guest": {"neighbours": "9 Mo at a mean 2.78 Å", "Voronoi_volume_A3": 16.4}, "guest_to_neighbours_A": {"Mo": [2.63, 2.73, 2.76, 2.79, 2.86, 2.86, 2.92, 2.93, 3.02, 3.08, 3.23]}, "guest_Voronoi_volume_A3": 17.5, "largest_move_of_the_host_A": 0.15, "guest_Bader_charge_e": -0.12, "segregation_energy_eV": -0.14}}, {"form": "in place of Mo, 0.6 Å from the plane (the tightest site)", "such_places_per_nm2": 7.9, "r²SCAN": {"site_without_the_guest": {"neighbours": "10 Mo at a mean 2.78 Å", "Voronoi_volume_A3": 15.5}, "guest_to_neighbours_A": {"Mo": [2.61, 2.68, 2.76, 2.79, 2.81, 2.81, 2.92, 2.97, 2.97, 3.1, 3.16, 3.22]}, "guest_Voronoi_volume_A3": 16.8, "largest_move_of_the_host_A": 0.17, "guest_Bader_charge_e": -0.3, "segregation_energy_eV": -0.13}}, {"form": "in place of Mo, 2.9 Å from the plane", "such_places_per_nm2": 7.9, "r²SCAN": {"site_without_the_guest": {"neighbours": "14 Mo at a mean 2.90 Å", "Voronoi_volume_A3": 15.5}, "guest_to_neighbours_A": {"Mo": [2.75, 2.77, 2.78, 2.78, 2.81, 2.83, 2.84, 2.88, 2.95, 3.09, 3.1, 3.15, 3.15, 3.2]}, "guest_Voronoi_volume_A3": 16.4, "largest_move_of_the_host_A": 0.1, "guest_Bader_charge_e": -0.07, "segregation_energy_eV": -0.01}}, {"form": "in place of Mo, 3.5 Å from the plane", "such_places_per_nm2": 7.9, "r²SCAN": {"site_without_the_guest": {"neighbours": "14 Mo at a mean 2.92 Å", "Voronoi_volume_A3": 15.9}, "guest_to_neighbours_A": {"Mo": [2.75, 2.78, 2.81, 2.81, 2.83, 2.88, 2.92, 2.96, 2.96, 3.1, 3.16, 3.17, 3.21, 3.25]}, "guest_Voronoi_volume_A3": 17.0, "largest_move_of_the_host_A": 0.24, "guest_Bader_charge_e": -0.08, "segregation_energy_eV": 0.03}}], "lowest_form": {"segregation_energy_eV": {"r²SCAN": -0.79, "PBEsol": -0.78, "RPBE": -0.8}, "agreement": "The methods agree on the sign. In r²SCAN, PBEsol and RPBE the boundary binds the guest. They span 0.02 eV, or 3% of the largest."}, "cohesion": {"method": "The cell is parted at the weakest cut that was found for the clean boundary (others may be as weak) by 13 Å of vacuum, with a dipole correction, and relaxed. The change in the work of separation is the guest's energy on the faces less that in its lowest form at the boundary (Rice and Wang's measure), so a positive one strengthens it and a negative one embrittles it. This is ideal brittle parting, with no plasticity, and it matters only as far as the guest gathers there. r²SCAN relaxed 3 of the potential's forms on the faces.", "lab_check": "This sort passed its lab check, of the sign of a guest's effect on cohesion in metals. Most of those measurements are loose, and the size of the change is unchecked.", "with_the_guest_in_its_lowest_form_on_or_just_under_either_face": {"form": "in place of Mo, 0.4 Å beyond the outermost plane of a face", "r²SCAN": {"site_without_the_guest": {"neighbours": "8 Mo at a mean 2.80 Å"}, "guest_off_that_site_A": 0.46, "guest_to_neighbours_A": {"Mo": [2.86, 2.9, 2.94, 2.96, 2.96, 3.18, 3.18, 3.35]}, "largest_move_of_the_host_A": 0.16, "guest_Bader_charge_e": -0.14, "change_in_work_function_eV": 0.05, "segregation_energy_eV": -2.46}, "change_in_work_of_separation_eV_per_guest": {"r²SCAN": -1.67, "PBEsol": -1.67, "RPBE": -1.62}, "at_this_coverage": {"r²SCAN": {"J_m2": -0.26, "percent_of_the_clean_work": -5.8}}, "agreement": "The methods agree on the sign. In r²SCAN, PBEsol and RPBE it lowers the work of separation of the boundary. They span 0.05 eV, or 3% of the largest."}, "with_the_guest_left_where_that_cut_finds_it": {"form": "in place of Mo, in the outermost plane of a face", "r²SCAN": {"site_without_the_guest": {"neighbours": "10 Mo at a mean 2.85 Å"}, "guest_off_that_site_A": 0.63, "guest_to_neighbours_A": {"Mo": [2.87, 2.88, 2.88, 2.88, 3.1, 3.14, 3.16, 3.2, 3.5, 3.53]}, "largest_move_of_the_host_A": 0.16, "guest_Bader_charge_e": -0.11, "change_in_work_function_eV": -0.02, "segregation_energy_eV": -2.21}, "change_in_work_of_separation_eV_per_guest": {"r²SCAN": -1.42, "PBEsol": -1.43, "RPBE": -1.41}, "at_this_coverage": {"r²SCAN": {"J_m2": -0.22, "percent_of_the_clean_work": -5.0}}, "agreement": "The methods agree on the sign. In r²SCAN, PBEsol and RPBE it lowers the work of this parting, which isn't the easiest. They span 0.02 eV, or 1% of the largest."}}, "structure": {"about": "The lowest form at the boundary, relaxed in r²SCAN, in Å, from the guest outwards. The boundary is normal to z.", "cell": [[10.915, 0.0, 0.0], [-4.548, 9.276, 0.0], [0.0, 0.0, 25.211]], "atoms": "In 0.00 0.00 0.00; Mo -0.82 2.67 0.08; Mo 2.82 -0.04 -0.24; Mo -2.87 -0.08 -0.20; Mo -1.31 -2.22 1.33; Mo 1.45 -2.15 1.30; Mo 0.90 1.67 -2.27; Mo 0.75 -2.68 -1.06; Mo -0.98 -0.83 -2.82; Mo -0.50 -0.46 3.03; Mo 1.92 2.50 0.07; Mo -1.81 1.63 -2.23; Mo 1.22 1.97 2.43; Mo 1.75 -0.80 -2.78; Mo -1.51 1.98 2.41; Mo -1.97 -2.67 -1.04; Mo 2.24 -0.45 3.02; Mo -3.56 2.50 0.07; Mo -3.22 -0.45 3.02; Mo 3.50 -2.66 -1.04; Mo -0.01 4.22 -1.67; Mo 3.64 1.65 -2.26; Mo -3.71 -0.81 -2.77; Mo 0.43 -2.99 3.65; Mo -4.03 -2.16 1.31; Mo -0.03 0.96 -4.69; Mo -0.04 -3.32 -3.49; Mo 0.39 4.58 1.60; Mo 4.17 -2.16 1.31; Mo 3.95 1.95 2.41; Mo 0.40 1.32 4.86; Mo -4.24 1.95 2.40; Mo -2.31 -3.01 3.64; Mo 2.72 4.20 -1.63; Mo -2.76 4.21 -1.64; Mo -4.56 1.65 -2.26; Mo 4.50 -0.81 -2.79; Mo -2.36 4.61 1.63; Mo 5.43 -0.04 -0.21; Mo -0.95 3.46 -4.09; Mo 2.70 0.96 -4.69; Mo 2.69 -3.31 -3.48; Mo -2.76 0.96 -4.69; Mo -2.34 1.32 4.85; Mo -2.78 -3.32 -3.48; Mo 0.86 -1.53 -5.29; Mo 1.78 3.45 -4.09; Mo 3.15 -2.99 3.64; Mo -0.54 3.82 4.16; Mo 1.31 -1.19 5.47; Mo 3.10 4.57 1.60; Mo -1.42 -1.18 5.46; Mo -1.87 -1.53 -5.28; Mo 4.96 -0.45 3.02; Mo 3.13 1.31 4.85; Mo 2.19 3.81 4.15; Mo -3.67 3.45 -4.08; Mo -3.26 3.82 4.16; Mo 3.58 -1.53 -5.29; Mo -6.26 2.52 0.08; Mo 6.21 -2.67 -1.03; Mo 4.04 -1.19 5.47; Mo -4.15 -1.19 5.47; Mo -5.07 4.57 1.61; Mo -5.48 4.20 -1.65; Mo -0.49 -3.69 6.07; Mo -5.06 1.31 4.85; Mo 0.85 2.74 -6.54; Mo -4.60 -1.53 -5.29; Mo -0.96 0.24 -7.15; Mo 5.42 -3.32 -3.49; Mo -0.94 -4.05 -5.95; Mo -5.48 0.96 -4.69; Mo -1.88 2.74 -6.55; Mo 1.77 0.24 -7.15; Mo -0.50 0.59 7.33; Mo 1.79 -4.05 -5.96; Mo 2.24 -3.69 6.07; Mo 1.30 3.10 6.66; Mo -1.43 3.10 6.66; Mo 5.88 -3.00 3.64; Mo 2.23 0.59 7.33; Mo -3.22 -3.69 6.07; Mo 3.58 2.74 -6.54; Mo -3.23 0.59 7.33; Mo -3.68 0.24 -7.14; Mo -0.05 -2.26 -7.76; Mo 0.38 -1.90 7.92; Mo -5.99 3.82 4.15; Mo -6.41 3.46 -4.09; Mo -4.16 3.10 6.66; Mo 4.50 0.24 -7.15; Mo -4.61 2.74 -6.55; Mo -2.35 -1.90 7.92; Mo 4.52 -4.05 -5.95; Mo 2.68 -2.27 -7.76; Mo -2.78 -2.27 -7.77; Mo 4.96 -3.69 6.07; Mo 3.11 -1.90 7.92; Mo 4.96 0.59 7.33; Mo -0.08 2.05 -8.98; Mo 0.40 2.37 9.14; Mo 2.65 2.05 -8.98; Mo -2.81 2.05 -8.98; Mo -0.93 4.51 -8.47; Mo 0.84 -0.50 -9.59; Mo 1.31 -4.40 8.52; Mo -1.42 -4.40 8.52; Mo -2.32 2.37 9.14; Mo 5.41 -2.26 -7.76; Mo 1.79 4.51 -8.47; Mo -1.89 -0.50 -9.59; Mo 1.34 -0.13 9.84; Mo -1.39 -0.13 9.84; Mo 3.13 2.37 9.14; Mo 5.84 -1.90 7.92; Mo -6.89 3.10 6.66; Mo 7.25 -4.04 -5.96; Mo 3.57 -0.50 -9.59; Mo -3.66 4.51 -8.46; Mo 4.04 -4.40 8.52; Mo -0.86 -2.91 -10.20; Mo 4.06 -0.13 9.84; Mo -4.62 -0.50 -9.59; Mo -4.12 -0.13 9.84; Mo -0.54 -2.59 10.35; Mo -5.05 2.37 9.14; Mo -5.53 2.05 -8.98; Mo 1.87 -2.91 -10.20; Mo 2.19 -2.59 10.35; Mo -3.26 -2.59 10.35; Mo -3.59 -2.91 -10.20; Mo -1.10 1.19 -11.30; Mo 1.63 1.19 -11.30; Mo -6.39 4.51 -8.47; Mo 4.60 -2.91 -10.20; Mo 0.87 3.74 -11.02; Mo -0.40 1.73 11.58; Mo 6.77 -4.40 8.52; Mo 4.92 -2.59 10.35; Mo -1.86 3.74 -11.02; Mo 1.30 4.14 10.97; Mo -1.43 4.14 10.97; Mo 2.32 1.73 11.58; Mo -3.82 1.19 -11.30; Mo -3.13 1.73 11.58; Mo 4.36 1.19 -11.30; Mo 3.60 3.74 -11.02; Mo 0.41 -0.90 12.39; Mo -4.16 4.14 10.97; Mo -4.59 3.74 -11.02; Mo -2.32 -0.90 12.39; Mo 3.14 -0.90 12.39; Mo 1.18 -3.44 -12.54; Mo -5.86 1.73 11.58; Mo -1.55 -3.44 -12.54; Mo 3.91 -3.44 -12.54; Mo -6.89 4.13 10.97; Mo 5.87 -0.90 12.39; Mo 6.64 -3.44 -12.54"}, "run_times": ["relaxations with the learned potential PET-MAD, which propose the guest's sites, 3 runs (128 to 160 atoms): 96 to 146 s each on 16 vCPUs (AMD EPYC, Intel Xeon).", "r²SCAN relaxation, 12 runs (128 to 160 atoms): 177 to 1,404 s each on 8 vCPUs (AMD EPYC, Intel Xeon).", "r²SCAN single point, with a search for lower electronic states, in the DFT code, 2 runs (128 to 160 atoms): 340 to 1,703 s each on 16 vCPUs (AMD EPYC).", "r²SCAN single point, with a search for lower electronic states, in the DFT code, 2 runs (128 to 160 atoms): 39 to 69 s each on one H200.", "PBEsol stresses of the perfect crystal, for its lattice, in the DFT code (1 atoms): 5 s on 16 vCPUs (AMD EPYC).", "PBEsol single point, with a search for lower electronic states, in the DFT code, 4 runs (128 to 160 atoms): 144 to 1,213 s each on 16 vCPUs (AMD EPYC, Intel Xeon).", "RPBE stresses of the perfect crystal, for its lattice, in the DFT code (1 atoms): 4 s on 16 vCPUs (AMD EPYC).", "RPBE single point, with a search for lower electronic states, in the DFT code, 4 runs (128 to 160 atoms): 100 to 882 s each on 16 vCPUs (AMD EPYC, Intel Xeon).", "r²SCAN single point, with a search for lower electronic states, in the DFT code, 9 runs (160 to 161 atoms): 41 to 89 s each on one H100.", "PBEsol single point, with a search for lower electronic states, in the DFT code (160 atoms): 30 s on one H100.", "PBEsol single point, with a search for lower electronic states, in the DFT code, 2 runs (160 atoms): 20 to 32 s each on one H200.", "RPBE single point, with a search for lower electronic states, in the DFT code (160 atoms): 22 s on one H100.", "RPBE single point, with a search for lower electronic states, in the DFT code, 2 runs (160 atoms): 21 to 28 s each on one H200.", "r²SCAN relaxation (160 atoms): 354 s on 16 vCPUs (AMD EPYC).", "r²SCAN relaxation, 4 runs (160 to 161 atoms): 19 to 30 s each on one H100."]}